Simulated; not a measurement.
{"material": "I4₁md NbP(001) on P2/c MgWO₄(010)", "family": "metals on semiconductors and insulators", "design": {"substrate": "MgWO4", "film": "NbP", "fit": 1}, "method": "One abrupt interface between two stoichiometric slabs in vacuum, at 0 K, with the film strained to the substrate. The bulk runs that line the slabs up are on that build too, but HSE06's edges are from an earlier one, and keep the places that they have there against the middle of r²SCAN+rVV10's gap. Indices are on the axes of each space group's standard setting. Each crystal was relaxed beforehand in r²SCAN+rVV10 in VASP. The learned potential PET-MAD ranked its faces and endings, and with D3 chose the arrangement, and but for magnetic metals and some other magnets set the film's thinning and inner displacements and each slab's far face, which DFT holds as they are. On earlier builds of our DFT code (PAW, 480 eV, dipole correction), r²SCAN+rVV10 first relaxed up to 6 Å on each side of the interface, and the same atoms of each slab alone, for up to three pairs of endings. The reported pair is the one that then had the highest work of separation less the cost of its two cuts, which is the potential's less what the bare slabs gain in DFT. The (001) of NbP is cut with its metal outermost. Wherever its bare slab's outer plane isn't yet wholly of P, the method starts that slab again with its outer bilayer slid and turned over, so that each Nb lies over an atom of P in the next bilayer, and each P over one of Nb. The film is then joined to the substrate again. PET-MAD, with D3, tries 48 placings of the two relaxed slabs as rigid bodies, and r²SCAN+rVV10 relaxes the best. That cell ends 0.13 J/m² below the first, so it's reported, and its positions from the learned potential are that placing's. In the reported joined cell, NbP's outer plane is wholly of P. The other bare slab is the search's own, and may not be its lowest. Band edges are those of the unstrained bulk crystals in HSE06, plus any spin–orbit shift, lined up by the atoms' potentials in each slab's middle, and followed to the interface along any field there. The spin–orbit shifts of MgWO₄ are from r²SCAN in VASP.", "check_against_measurements": {"summary": "The barriers were compared with published measurements on 249 pairs, whatever face was measured and with a pair's two barriers related by its measured gap, and were 0.45 eV off for electrons and 0.53 for holes (root mean square), with the largest misses on wide gaps. Their differences between two substrates under one metal beat predicting none, though for electrons only narrowly without the gaps of over 5 eV, but those between two metals on one substrate didn't: they were 0.44 eV off against 0.38, though 70% of those measured at 0.2 eV or more had the right sign. The works were compared with those of 62 pairs, mostly from liquid drops on ceramics or glass and then raised by 28% (the median by which the solid metals' calculated surface energies exceed their liquids' measured surface tensions), and were 0.76 J/m² too high on average, most of all on nitrides, SiC and diamond, and their differences were worse than predicting none (1.04 against 0.54 J/m²). The dipole is unchecked. Where two metals' barriers were calculated to differ by 0.65 eV or more, the measured difference was typically a third of that, so a ranking of metals is the calculation's, and may not hold in real contacts. The 25 electron barriers that were calculated at 0.6 eV or less, with 1.5 eV or more for holes, were 0.5 eV too low on average. About a fifth of the library was added after this comparison: most of its magnets, ordered alloys and semimetals, every crystal of over 24 atoms, and those with Pr, Nd or a noble gas. Eleven electron barriers with those metals, seven of them Cr's, were then 0.77 eV off, or 0.43 without Cr on BN, which was 2.2 eV too low. Three more were stopped unfinished.", "properties": {"electron barrier": {"bar": "missed, with an error in a change of substrate of 0.63 eV, against a bar of 0.40 and 1.31 for predicting no change", "least_change_taken_as_resolved": "0.65 eV"}, "hole barrier": {"bar": "missed, with an error in a change of substrate of 0.80 eV, against a bar of 0.40 and 1.71 for predicting no change", "least_change_taken_as_resolved": "0.8 eV"}}, "failed": {"a barrier's change between two metals on one substrate": "an error of 0.44 eV, against a bar of 0.40 and 0.38 for predicting no change", "work of separation": "an error in a change of 1.04 J/m², against a bar of 0.45 and 0.54 for predicting no change"}}, "known_limit": "Against measurements of liquid metals on crystals with a gap, this method's works of separation did worse than predicting no change. They are those of ideal, clean faces, and can be many times the measured ones, above all on diamond, SiC and nitrides.", "warnings": ["Nothing tests how far the two crystals would react in time, or whether this interface could be grown. Other faces, endings or oxygen contents can give very different values."], "caution": "Some of these results are doubtful; see the notes after them.", "substrate": {"formula": "MgWO4", "space_group": "P2/c", "lattice_lengths_A": [4.658, 5.651, 4.908], "face": "(010)", "cells_in_the_ending": 1, "outer_planes_before_relaxing": "MgO₂, W at 1.1 Å, O₂ at 1.5 Å, O₂ at 2.7 Å", "on_the_relaxed_bare_face": "each element's outermost atom lies at a depth of 0.0 Å for O, 0.5 Å for Mg and 1.1 Å for W", "hse06_gap_eV": 4.81, "r2scan_rvv10_gap_without_spin_orbit_coupling_eV": 3.79, "spin_orbit_coupling_included": true, "bare_ionisation_energy_eV": 7.93, "bare_electron_affinity_eV": 3.12}, "film": {"formula": "NbP", "space_group": "I4_1md", "lattice_lengths_A": [3.334, 3.334, 11.399], "face": "(001)", "cells_in_the_ending": 1, "outer_planes_before_relaxing": "Nb, P at 0.9 Å, Nb at 2.8 Å", "on_the_relaxed_bare_face": "each element's outermost atom lies at a depth of 0.0 Å for P and 0.9 Å for Nb", "note": "The lattice lengths are the unstrained crystal's, and the bare levels the strained film's.", "bare_work_function_eV": 4.6}, "fit": "2 cells of NbP(001) on 1 of MgWO₄(010), with [110] along [100], in 22.9 Å² and 68 atoms; the film is strained by +4.1% and −1.2% in the plane and −1.2% along its normal", "values": {"electron_barrier_eV": null, "hole_barrier_eV": null, "work_of_separation_J_per_m2": 0.66, "shortest_distance_across_A": null, "interface_dipole_eV": null}, "standard_errors": {}, "definitions": {"electron_barrier_eV": "The substrate's conduction edge less the Fermi level.", "hole_barrier_eV": "The Fermi level less the substrate's valence edge.", "work_of_separation_J_per_m2": "The energy to part the interface into two relaxed slabs, with the film still strained.", "shortest_distance_across_A": "The shortest distance between an atom of the substrate and one of the film.", "interface_dipole_eV": "How far joining raises the film's levels against the substrate's, from where a common vacuum level puts them."}, "search": ["the learned potential PET-MAD, with D3's dispersion, relaxed 32 placings, and has a work of separation of 2.21 J/m² for the first joined cell, against its own bare slabs", "MgWO₄ ends, before relaxing and in one cell of its face, in MgO₂, W at 1.1 Å, O₂ at 1.5 Å, O₂ at 2.7 Å", "NbP ends, before relaxing and in one cell of its face, in Nb, P at 0.9 Å, Nb at 2.8 Å"], "other_endings": [], "bonding": null, "structure": {"cell_A": [[4.658, 0.0, 0.0], [0.038, 4.908, 0.0], [0.0, 0.0, 50.4]], "symbols": "O O Mg W O O O O W Mg O O O O Mg W O O O O W Mg O O O O Mg W O O O O W Mg O O O O Mg W O O O O W Mg O O P Nb P Nb P Nb P Nb P Nb P Nb P Nb P Nb P Nb P Nb", "substrate_atoms": 48, "positions_from_the_learned_potential_A": [[1.24, 4.58, 7.48], [3.47, 2.8, 7.48], [4.66, 1.23, 8.03], [2.35, 3.69, 8.54], [1.31, 2.19, 9.06], [3.35, 0.27, 9.06], [3.37, 2.74, 10.24], [1.34, 4.63, 10.24], [2.34, 1.23, 10.71], [4.69, 3.68, 11.5], [3.53, 0.48, 11.81], [1.15, 1.98, 11.81], [1.16, 4.43, 13.17], [3.55, 2.94, 13.17], [0.01, 1.23, 13.45], [2.36, 3.68, 14.28], [1.33, 2.14, 14.71], [3.35, 0.32, 14.71], [3.36, 2.77, 15.92], [1.35, 4.59, 15.92], [2.34, 1.23, 16.35], [4.69, 3.68, 17.18], [3.53, 0.48, 17.46], [1.14, 1.97, 17.46], [1.16, 4.43, 18.82], [3.55, 2.94, 18.82], [0.01, 1.23, 19.1], [2.36, 3.68, 19.93], [1.33, 2.14, 20.36], [3.35, 0.32, 20.36], [3.36, 2.77, 21.57], [1.35, 4.59, 21.57], [2.34, 1.23, 22.0], [4.69, 3.68, 22.83], [3.53, 0.48, 23.11], [1.14, 1.97, 23.11], [1.17, 4.43, 24.48], [3.55, 2.93, 24.48], [0.01, 1.23, 24.78], [2.36, 3.68, 25.58], [1.33, 2.16, 26.04], [3.35, 0.29, 26.04], [3.38, 2.73, 27.22], [1.33, 4.64, 27.22], [2.34, 1.23, 27.73], [0.03, 3.68, 28.27], [3.46, 0.35, 28.8], [1.22, 2.11, 28.8], [4.69, 3.69, 42.92], [4.67, 1.23, 42.06], [3.51, 2.46, 40.13], [3.49, 0.0, 39.18], [0.01, 1.23, 37.31], [0.03, 3.68, 36.38], [1.19, 2.46, 34.5], [1.17, 0.0, 33.63], [1.17, 0.0, 30.94], [3.5, 0.0, 31.8], [2.34, 1.23, 42.92], [2.36, 3.68, 42.06], [1.16, 0.0, 40.13], [1.18, 2.46, 39.18], [2.36, 3.68, 37.31], [2.34, 1.23, 36.38], [3.5, 0.0, 34.5], [3.51, 2.46, 33.63], [3.52, 2.45, 30.94], [1.19, 2.45, 31.8]], "relaxed_positions_A": [[1.24, 4.58, 7.48], [3.47, 2.8, 7.48], [4.66, 1.23, 8.03], [2.35, 3.69, 8.54], [1.31, 2.19, 9.06], [3.35, 0.27, 9.06], [3.37, 2.74, 10.24], [1.34, 4.63, 10.24], [2.34, 1.23, 10.71], [4.69, 3.68, 11.5], [3.53, 0.48, 11.81], [1.15, 1.98, 11.81], [1.16, 4.43, 13.17], [3.55, 2.94, 13.17], [0.01, 1.23, 13.45], [2.36, 3.68, 14.28], [1.33, 2.14, 14.71], [3.35, 0.32, 14.71], [3.36, 2.77, 15.92], [1.35, 4.59, 15.92], [2.34, 1.23, 16.35], [4.69, 3.68, 17.18], [3.53, 0.48, 17.46], [1.14, 1.97, 17.46], [1.16, 4.43, 18.82], [3.55, 2.94, 18.82], [0.01, 1.23, 19.1], [2.36, 3.68, 19.93], [1.33, 2.14, 20.36], [3.35, 0.32, 20.36], [3.36, 2.77, 21.57], [1.35, 4.59, 21.57], [2.34, 1.23, 22.0], [4.69, 3.68, 22.83], [3.53, 0.48, 23.11], [1.14, 1.97, 23.11], [1.17, 4.42, 24.49], [3.55, 2.94, 24.49], [0.01, 1.23, 24.78], [2.36, 3.68, 25.6], [1.33, 2.15, 26.04], [3.35, 0.3, 26.04], [3.4, 2.73, 27.23], [1.32, 4.63, 27.23], [2.34, 1.23, 27.7], [0.03, 3.68, 28.4], [3.44, 0.35, 28.81], [1.24, 2.11, 28.81], [4.69, 3.69, 42.77], [4.67, 1.23, 41.9], [3.51, 2.45, 39.98], [3.49, 0.0, 39.02], [0.01, 1.23, 37.15], [0.03, 3.68, 36.23], [1.18, 2.45, 34.34], [1.17, 0.0, 33.48], [1.16, -0.03, 30.84], [3.48, 0.03, 31.61], [2.34, 1.23, 42.77], [2.36, 3.68, 41.9], [1.16, 0.0, 39.98], [1.18, 2.45, 39.02], [2.36, 3.68, 37.15], [2.34, 1.23, 36.23], [3.5, 0.0, 34.34], [3.51, 2.46, 33.48], [3.52, 2.49, 30.84], [1.19, 2.42, 31.61]], "largest_force_eV_per_A": 0.031}, "notes_on_the_results": {"warnings": ["The joined cell has rearranged, moving an atom of Nb in NbP by 2.0 Å, and another search could end elsewhere.", "Alone, the slab of NbP has rearranged, moving an atom of Nb by 2.0 Å, much as in the joined cell. Its bare levels are that slab's, and the work is measured against it.", "The new slab is one more start, and not a search of the face's reconstructions, and the second joined cell is one more placing. A lower joined cell would have a higher work, and could have another line-up and dipole. The comparison with measurements had each search's own bare slabs and joined cell, so it doesn't test a work that is found this way.", "The two joined cells are within 0.15 J/m² of each other, so either may form."], "why_null": "Values of electron_barrier_eV, hole_barrier_eV, shortest_distance_across_A, interface_dipole_eV and bonding that aren't known to be sound are left out."}, "run_times": ["structure search with the learned potential PET-MAD and D3 (68 atoms): 118 s on 16 vCPUs (AMD EPYC).", "r²SCAN+rVV10 potentials and edges of a bulk crystal in our DFT code (12 atoms): 5 s on 16 vCPUs (AMD EPYC).", "HSE06 band edges of a bulk crystal in our DFT code (12 atoms): 13 s on 16 vCPUs (AMD EPYC).", "r²SCAN+rVV10 relaxation of a slab in our DFT code, 3 runs (20 to 68 atoms): 41 to 173 s each on 16 vCPUs (Intel Xeon).", "r²SCAN+rVV10 single point of a slab in our DFT code, 3 runs (20 to 68 atoms): 54 to 191 s each on 16 vCPUs (Intel Xeon).", "r²SCAN+rVV10 single point of a slab in our DFT code, 2 runs (68 atoms): 100 to 380 s each on 16 vCPUs (AMD EPYC, Intel Xeon).", "r²SCAN+rVV10 single point of a slab in our DFT code, 3 runs (20 to 48 atoms): 21 to 62 s each on 8 vCPUs (AMD EPYC).", "potentials and band edges of a bulk crystal in our DFT code, in r²SCAN+rVV10 (12 atoms): 5 s on 16 vCPUs (AMD EPYC).", "r²SCAN+rVV10 relaxation of a slab in our DFT code (20 atoms): 41 s on 8 vCPUs (AMD EPYC).", "search of a film's placings with the learned potential PET-MAD and D3 (68 atoms): 48 s on 16 vCPUs (Intel Xeon).", "r²SCAN+rVV10 relaxation of a slab in our DFT code (68 atoms): 472 s on 16 vCPUs (Intel Xeon).", "HSE06 band edges of MgWO₄, at listed points and over the zone, in our DFT code (12 atoms): 15 s on 16 vCPUs (Intel Xeon)."]}